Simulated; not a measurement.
{"material": "Cmcm ScGe(010) on Pm-3m SrZrO₃(110)", "family": "metals on semiconductors and insulators", "design": {"substrate": "SrZrO3 Pm-3m", "film": "ScGe", "fit": 1}, "method": "One abrupt interface between two stoichiometric slabs in vacuum, at 0 K, with the film strained to the substrate. Indices are on the axes of each space group's standard setting. Each crystal was relaxed beforehand in r²SCAN+rVV10 in VASP. The learned potential PET-MAD ranked its faces and endings, and with D3 chose the arrangement, and but for magnetic metals and some other magnets set the film's thinning and inner displacements and each slab's far face, which DFT holds as they are. r²SCAN+rVV10 in our DFT code (PAW, 480 eV, dipole correction) relaxed up to 6 Å on each side of the interface, and the same atoms of each slab alone, for up to three pairs of endings. The values are those of the pair with the highest work of separation less the cost of its two cuts, which is the potential's less what the bare slabs gain in DFT. Band edges are those of the unstrained bulk crystals in HSE06, plus any spin–orbit shift from r²SCAN in VASP, lined up by the atoms' potentials in each slab's middle, and followed to the interface along any field there.", "check_against_measurements": {"summary": "The barriers were compared with published measurements on 249 pairs, whatever face was measured and with a pair's two barriers related by its measured gap, and were 0.45 eV off for electrons and 0.53 for holes (root mean square), with the largest misses on wide gaps. Their differences between two substrates under one metal beat predicting none, though for electrons only narrowly without the gaps of over 5 eV, but those between two metals on one substrate didn't: they were 0.44 eV off against 0.38, though 70% of those measured at 0.2 eV or more had the right sign. The works were compared with those of 62 pairs, mostly from liquid drops on ceramics or glass and then raised by 28% (the median by which the solid metals' calculated surface energies exceed their liquids' measured surface tensions), and were 0.76 J/m² too high on average, most of all on nitrides, SiC and diamond, and their differences were worse than predicting none (1.04 against 0.54 J/m²). The dipole is unchecked. Where two metals' barriers were calculated to differ by 0.65 eV or more, the measured difference was typically a third of that, so a ranking of metals is the calculation's, and may not hold in real contacts. The 25 electron barriers that were calculated at 0.6 eV or less, with 1.5 eV or more for holes, were 0.5 eV too low on average. About a fifth of the library was added after this comparison: most of its magnets, ordered alloys and semimetals, every crystal of over 24 atoms, and those with Pr, Nd or a noble gas. Eleven electron barriers with those metals, seven of them Cr's, were then 0.77 eV off, or 0.43 without Cr on BN, which was 2.2 eV too low. Three more were stopped unfinished.", "properties": {"electron barrier": {"bar": "missed, with an error in a change of substrate of 0.63 eV, against a bar of 0.40 and 1.31 for predicting no change", "least_change_taken_as_resolved": "0.65 eV"}, "hole barrier": {"bar": "missed, with an error in a change of substrate of 0.80 eV, against a bar of 0.40 and 1.71 for predicting no change", "least_change_taken_as_resolved": "0.8 eV"}}, "failed": {"a barrier's change between two metals on one substrate": "an error of 0.44 eV, against a bar of 0.40 and 0.38 for predicting no change", "work of separation": "an error in a change of 1.04 J/m², against a bar of 0.45 and 0.54 for predicting no change"}}, "known_limit": "Against measurements of liquid metals on crystals with a gap, this method's works of separation did worse than predicting no change. They are those of ideal, clean faces, and can be many times the measured ones, above all on diamond, SiC and nitrides.", "warnings": ["Nothing tests how far the two crystals would react in time, or whether this interface could be grown. Other faces, endings or oxygen contents can give very different values."], "caution": "Some of these results are doubtful; see the notes after them.", "substrate": {"formula": "SrZrO3", "space_group": "Pm-3m", "lattice_lengths_A": [4.14, 4.14, 4.14], "face": "(110)", "cells_in_the_ending": 1, "outer_planes_before_relaxing": "O, SrZrO at 1.5 Å, O₂ at 2.9 Å (the cut goes through a plane of O₂, and leaves it partly filled, with O)", "on_the_relaxed_bare_face": "each element's outermost atom lies at a depth of 0.0 Å for O, 0.9 Å for Sr and 0.9 Å for Zr", "hse06_gap_eV": 4.85, "r2scan_rvv10_gap_without_spin_orbit_coupling_eV": 3.9, "spin_orbit_coupling_included": true, "bare_ionisation_energy_eV": 7.03, "bare_electron_affinity_eV": 2.19}, "film": {"formula": "ScGe", "space_group": "Cmcm", "lattice_lengths_A": [4.009, 10.064, 3.758], "face": "(010)", "cells_in_the_ending": 1, "outer_planes_before_relaxing": "Sc, Ge at 0.5 Å, Ge at 2.3 Å, Sc at 2.7 Å", "on_the_relaxed_bare_face": "each element's outermost atom lies at a depth of 0.0 Å for Sc and 0.2 Å for Ge", "note": "The lattice lengths are the unstrained crystal's, and the bare levels the strained film's.", "bare_work_function_eV": 2.96}, "fit": "3 cells of ScGe(010) on 2 of SrZrO₃(110), with [100] along [001], in 48.5 Å² and 106 atoms; the film is strained by +3.9% and +3.3% in the plane and −1.3% along its normal", "values": {"electron_barrier_eV": 0.73, "hole_barrier_eV": 4.12, "work_of_separation_J_per_m2": 1.48, "shortest_distance_across_A": 1.99, "interface_dipole_eV": 0.05}, "standard_errors": {}, "definitions": {"electron_barrier_eV": "The substrate's conduction edge less the Fermi level.", "hole_barrier_eV": "The Fermi level less the substrate's valence edge.", "work_of_separation_J_per_m2": "The energy to part the interface into two relaxed slabs, with the film still strained.", "shortest_distance_across_A": "The shortest distance between an atom of the substrate and one of the film.", "interface_dipole_eV": "How far joining raises the film's levels against the substrate's, from where a common vacuum level puts them."}, "search": ["the learned potential PET-MAD, with D3's dispersion, relaxed 32 placings, and has a work of separation of 1.52 J/m² for this one", "SrZrO₃ ends, before relaxing and in one cell of its face, in O, SrZrO at 1.5 Å, O₂ at 2.9 Å (the cut goes through a plane of O₂, and leaves it partly filled, with O)", "ScGe ends, before relaxing and in one cell of its face, in Sc, Ge at 0.5 Å, Ge at 2.3 Å, Sc at 2.7 Å"], "other_endings": [], "bonding": "shortest distance across 1.99 Å (Sc–O, the film's atom first); contacts within 1.17 times their covalent radii and 0.7 Å of both atoms' shortest: Sc–O 4.1 per nm² at 1.99 Å, Ge–Sr 2.1 per nm² at 3.37 Å, Sc–Zr 2.1 per nm² at 3.62 Å, Sc–Sr 4.1 per nm² at 4.04 Å", "structure": {"cell_A": [[4.14, 0.0, 0.0], [0.0, 11.709, 0.0], [0.0, 0.0, 48.0]], "symbols": "O Sr Zr O O O Sr Zr O O O Sr Zr O O O Sr Zr O O O Sr Zr O O O Sr Zr O O O Sr Zr O O O Sr Zr O O O Sr Zr O O O Sr Zr O O O Sr Zr O O O Sr Zr O O O Sr Zr O O O Sr Zr O O Sc Ge Ge Sc Sc Ge Ge Sc Sc Ge Ge Sc Sc Ge Ge Sc Sc Ge Ge Sc Sc Ge Ge Sc Sc Ge Ge Sc Sc Ge Ge Sc Sc Ge Ge Sc", "substrate_atoms": 70, "positions_from_the_learned_potential_A": [[2.07, 4.83, 7.04], [0.0, 0.12, 7.9], [2.07, 3.13, 7.96], [0.0, 2.68, 7.75], [2.07, 1.16, 9.11], [2.07, 4.01, 9.72], [4.14, 3.08, 11.0], [2.07, 0.03, 10.79], [0.0, 11.62, 10.83], [2.07, 4.39, 12.31], [2.07, 1.46, 12.31], [0.0, 0.0, 13.77], [2.07, 2.93, 13.77], [0.0, 2.93, 13.77], [2.07, 1.46, 15.24], [2.07, 4.39, 15.24], [0.0, 2.93, 16.7], [2.07, 0.0, 16.7], [0.0, 0.0, 16.7], [2.07, 4.39, 18.16], [2.07, 1.46, 18.16], [0.0, 0.0, 19.63], [2.07, 2.93, 19.63], [0.0, 2.93, 19.63], [2.07, 1.46, 21.09], [2.07, 4.39, 21.09], [0.0, 3.08, 22.32], [2.07, 11.68, 22.54], [0.0, 11.65, 22.56], [2.07, 4.0, 23.64], [2.07, 0.9, 24.38], [4.14, 11.53, 25.34], [2.07, 2.79, 25.17], [4.14, 2.67, 25.04], [2.07, 4.19, 26.62], [2.07, 10.68, 7.04], [0.0, 5.97, 7.9], [2.07, 8.99, 7.96], [0.0, 8.53, 7.75], [2.07, 7.02, 9.11], [2.07, 9.86, 9.72], [4.14, 8.93, 11.0], [2.07, 5.89, 10.79], [0.0, 5.76, 10.83], [2.07, 10.25, 12.31], [2.07, 7.32, 12.31], [0.0, 5.85, 13.77], [2.07, 8.78, 13.77], [0.0, 8.78, 13.77], [2.07, 7.32, 15.24], [2.07, 10.25, 15.24], [0.0, 8.78, 16.7], [2.07, 5.85, 16.7], [0.0, 5.85, 16.7], [2.07, 10.25, 18.16], [2.07, 7.32, 18.16], [0.0, 5.85, 19.63], [2.07, 8.78, 19.63], [0.0, 8.78, 19.63], [2.07, 7.32, 21.09], [2.07, 10.25, 21.09], [4.14, 8.9, 22.43], [2.07, 5.87, 22.6], [4.14, 5.82, 22.56], [2.07, 9.84, 23.68], [2.07, 6.8, 24.47], [4.14, 5.68, 25.67], [2.07, 8.75, 25.37], [0.0, 8.73, 25.12], [2.07, 10.5, 26.47], [2.07, 5.41, 40.96], [0.0, 3.46, 40.77], [0.0, 5.41, 38.88], [2.07, 3.46, 38.42], [4.14, 5.41, 36.14], [2.07, 3.46, 35.69], [2.07, 5.42, 33.91], [0.0, 3.46, 33.46], [2.07, 5.35, 31.22], [0.0, 3.41, 30.72], [0.0, 5.45, 29.05], [2.07, 3.57, 28.5], [2.07, 9.32, 40.96], [0.0, 7.36, 40.77], [0.0, 9.32, 38.88], [2.07, 7.36, 38.42], [4.14, 9.32, 36.14], [2.07, 7.37, 35.69], [2.07, 9.32, 33.91], [0.0, 7.37, 33.46], [2.07, 9.33, 31.19], [0.0, 7.36, 30.8], [0.0, 9.16, 28.95], [2.07, 7.28, 28.71], [2.07, 1.51, 40.96], [0.0, 11.27, 40.77], [0.0, 1.51, 38.88], [2.07, 11.26, 38.42], [4.14, 1.51, 36.14], [2.07, 11.27, 35.69], [2.07, 1.51, 33.91], [0.0, 11.27, 33.46], [2.07, 1.47, 31.11], [0.0, 11.28, 30.66], [0.01, 1.39, 28.67], [2.07, 11.04, 28.37]], "relaxed_positions_A": [[2.07, 4.83, 7.04], [0.0, 0.12, 7.9], [2.07, 3.13, 7.96], [0.0, 2.68, 7.75], [2.07, 1.16, 9.11], [2.07, 4.01, 9.72], [4.14, 3.08, 11.0], [2.07, 0.03, 10.79], [0.0, 11.62, 10.83], [2.07, 4.39, 12.31], [2.07, 1.46, 12.31], [0.0, 0.0, 13.77], [2.07, 2.93, 13.77], [0.0, 2.93, 13.77], [2.07, 1.46, 15.24], [2.07, 4.39, 15.24], [0.0, 2.93, 16.7], [2.07, 0.0, 16.7], [0.0, 0.0, 16.7], [2.07, 4.39, 18.16], [2.07, 1.46, 18.16], [0.0, 0.0, 19.63], [2.07, 2.93, 19.63], [0.0, 2.93, 19.63], [2.07, 1.46, 21.09], [2.07, 4.39, 21.09], [-0.0, 3.09, 22.35], [2.07, 11.67, 22.56], [0.0, 11.68, 22.53], [2.07, 4.02, 23.63], [2.07, 0.9, 24.4], [4.14, 11.52, 25.38], [2.07, 2.8, 25.17], [4.14, 2.72, 24.98], [2.07, 4.19, 26.62], [2.07, 10.68, 7.04], [0.0, 5.97, 7.9], [2.07, 8.99, 7.96], [0.0, 8.53, 7.75], [2.07, 7.02, 9.11], [2.07, 9.86, 9.72], [4.14, 8.93, 11.0], [2.07, 5.89, 10.79], [0.0, 5.76, 10.83], [2.07, 10.25, 12.31], [2.07, 7.32, 12.31], [0.0, 5.85, 13.77], [2.07, 8.78, 13.77], [0.0, 8.78, 13.77], [2.07, 7.32, 15.24], [2.07, 10.25, 15.24], [0.0, 8.78, 16.7], [2.07, 5.85, 16.7], [0.0, 5.85, 16.7], [2.07, 10.25, 18.16], [2.07, 7.32, 18.16], [0.0, 5.85, 19.63], [2.07, 8.78, 19.63], [0.0, 8.78, 19.63], [2.07, 7.32, 21.09], [2.07, 10.25, 21.09], [4.14, 8.88, 22.48], [2.07, 5.88, 22.61], [4.14, 5.85, 22.51], [2.07, 9.84, 23.68], [2.07, 6.83, 24.45], [4.14, 5.64, 25.68], [2.07, 8.76, 25.41], [0.0, 8.75, 25.14], [2.07, 10.53, 26.49], [2.07, 5.37, 41.0], [0.0, 3.42, 40.81], [0.0, 5.37, 38.92], [2.07, 3.42, 38.46], [4.14, 5.37, 36.18], [2.07, 3.42, 35.73], [2.07, 5.37, 33.96], [0.0, 3.42, 33.5], [2.07, 5.37, 31.25], [0.0, 3.39, 30.75], [0.0, 5.43, 29.04], [2.07, 3.56, 28.51], [2.07, 9.27, 41.0], [0.0, 7.32, 40.81], [0.0, 9.28, 38.92], [2.07, 7.32, 38.46], [4.14, 9.27, 36.18], [2.07, 7.32, 35.73], [2.07, 9.28, 33.96], [0.0, 7.32, 33.5], [2.07, 9.3, 31.23], [0.0, 7.34, 30.82], [0.0, 9.19, 28.96], [2.07, 7.3, 28.72], [2.07, 1.47, 41.0], [0.0, 11.22, 40.81], [0.0, 1.47, 38.92], [2.07, 11.22, 38.46], [4.14, 1.47, 36.18], [2.07, 11.23, 35.73], [2.07, 1.47, 33.96], [0.0, 11.23, 33.5], [2.07, 1.44, 31.15], [0.0, 11.24, 30.7], [0.0, 1.43, 28.69], [2.07, 11.05, 28.41]], "largest_force_eV_per_A": 0.015}, "notes_on_the_results": {"warnings": ["SrZrO₃'s bare levels, and so the dipole, are those of its partly filled plane, and may be far from a real surface's. So may the line-up, where the crystals hardly bond."]}, "run_times": ["structure search with the learned potential PET-MAD and D3 (106 atoms): 275 s on 16 vCPUs (AMD EPYC).", "r²SCAN+rVV10 potentials and edges of a bulk crystal in our DFT code (5 atoms): 4 s on 16 vCPUs (AMD EPYC).", "HSE06 band edges of a bulk crystal in our DFT code (5 atoms): 7 s on 16 vCPUs (AMD EPYC).", "r²SCAN+rVV10 relaxation of a slab in our DFT code, 3 runs (36 to 106 atoms): 52 to 356 s each on 16 vCPUs (Intel Xeon).", "r²SCAN+rVV10 single point of a slab in our DFT code, 3 runs (36 to 106 atoms): 48 to 473 s each on 16 vCPUs (Intel Xeon)."]}